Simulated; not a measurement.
{"series": "On ZnF₂(110), one Zn atom takes 2 of a neutral base", "what_changes": "the ligand", "about": "These values are gathered from the members' own records, and the series may have further members that aren't given here. A pair of members is compared in the methods that have both. The methods disagree on it if two put it in opposite orders, each by more than any stated margin, and it's otherwise too close to tell if one is within that margin. Signs are counted likewise. A percentage is null where the mean size is within the margin. Agreement between methods doesn't show that they're right.", "quantities": [{"quantity": "the energy to take up the last ligand, in eV", "methods_and_checks": ["A model of a step in thermal atomic layer etching. Materials and reagents are varied systematically, so this pair needn't be a known or workable etch. Each value is the energy of its equation's right side less the left, so a large positive one is a very unfavourable step. What isn't in square brackets is a gas. Each gas is the one written molecule, though some would condense or form dimers, as those of Al and Ga do strongly. Plane-wave PAW DFT, with no zero-point terms. Learned potentials proposed the structures, r²SCAN+rVV10 converged them, and any other method is a single point on those. RPBE has no dispersion term, so can put a state that dispersion binds, as it does a large adsorbed molecule, far too high. This sort of step hasn't been checked against measurements on surfaces. With two or more ligands on the atom, one search alone can miss a far lower form. "], "members": [{"member": "CH₃CN", "note": "One of its states wasn't found as a sound minimum, though it may have one."}, {"member": "CO", "note": "[Zn with 1 CO] + CO → [Zn with 2 CO]. In r²SCAN+rVV10 the last CO's uptake costs energy. Only forms that hold it on this Zn atom were counted, so that state may be a forced one, whose energy includes the cost of opening the site, or a lower form was missed. The bonds that tie the atom to the surface fall from 5 to 4. By a learned potential, the surface with 2 CO on its Zn atom is metastable by about 1.4 eV.", "r²SCAN+rVV10": 0.9, "HSE06-D3(BJ)": 0.94, "rev-vdW-DF2": 0.75, "RPBE": 0.84, "ωB97M-V": 1.01}, {"member": "NH₃", "note": "[Zn with 1 NH₃] + NH₃ → [Zn with 2 NH₃]. By a learned potential, the surface with 2 NH₃ on its Zn atom is metastable by about 1.0 eV.", "r²SCAN+rVV10": -0.28, "HSE06-D3(BJ)": -0.29, "rev-vdW-DF2": -0.38, "RPBE": -0.26, "ωB97M-V": -0.29}, {"member": "NMe₃", "note": "[Zn with 1 NMe₃] + NMe₃ → [Zn with 2 NMe₃]. With 2 NMe₃, the Zn atom has moved 3.6 Å from its site, and is already partly removed. In r²SCAN+rVV10 the last NMe₃'s uptake costs energy. Only forms that hold it on this Zn atom were counted, so that state may be a forced one, whose energy includes the cost of opening the site, or a lower form was missed. The bonds that tie the atom to the surface fall from 5 to 3. NMe₃ is trimethylamine. By a learned potential, the surface with 2 NMe₃ on its Zn atom is metastable by about 1.9 eV.", "r²SCAN+rVV10": 0.34, "HSE06-D3(BJ)": 0.29, "rev-vdW-DF2": 0.19, "RPBE": 0.45, "ωB97M-V": 0.29}, {"member": "N₂H₄", "note": "[Zn with 1 N₂H₄] + N₂H₄ → [Zn with 2 N₂H₄]. By a learned potential, the surface with 2 N₂H₄ on its Zn atom is metastable by about 0.9 eV.", "r²SCAN+rVV10": -0.77, "HSE06-D3(BJ)": -0.66, "rev-vdW-DF2": -0.72, "RPBE": -0.22, "ωB97M-V": -0.73}, {"member": "PEt₃", "note": "One of its states wasn't found as a sound minimum, though it may have one."}, {"member": "PMe₃", "note": "[Zn with 1 PMe₃] + PMe₃ → [Zn with 2 PMe₃]. PMe₃ is trimethylphosphine. By a learned potential, the surface with 2 PMe₃ on its Zn atom is metastable by about 1.8 eV.", "r²SCAN+rVV10": -0.12, "HSE06-D3(BJ)": -0.18, "rev-vdW-DF2": -0.22, "ωB97M-V": -0.15}, {"member": "THF", "note": "One of its states wasn't found as a sound minimum, though it may have one."}, {"member": "py", "note": "[Zn with 1 py] + pyridine → [Zn with 2 py]. py is pyridine. By a learned potential, the surface with 2 py on its Zn atom is metastable by about 0.8 eV.", "r²SCAN+rVV10": -0.59, "HSE06-D3(BJ)": -0.56, "rev-vdW-DF2": -0.59, "RPBE": 0.21, "ωB97M-V": -0.68}]}, {"quantity": "the energy for the atom to leave with its ligands, in eV", "methods_and_checks": ["A model of a step in thermal atomic layer etching. Materials and reagents are varied systematically, so this pair needn't be a known or workable etch. Each value is the energy of its equation's right side less the left, so a large positive one is a very unfavourable step. What isn't in square brackets is a gas. Each gas is the one written molecule, though some would condense or form dimers, as those of Al and Ga do strongly. Plane-wave PAW DFT, with no zero-point terms. Learned potentials proposed the structures, r²SCAN+rVV10 converged them, and any other method is a single point on those. RPBE has no dispersion term, so can put a state that dispersion binds, as it does a large adsorbed molecule, far too high. This sort of step hasn't been checked against measurements on surfaces. With two or more ligands on the atom, one search alone can miss a far lower form. "], "members": [{"member": "CH₃CN", "note": "One of its states wasn't found as a sound minimum, though it may have one."}, {"member": "CO", "note": "[Zn with 2 CO] → [vacancy] + ZnF₂(CO)₂. In r²SCAN+rVV10 the last CO's uptake costs energy. Only forms that hold it on this Zn atom were counted, so that state may be a forced one, whose energy includes the cost of opening the site, or a lower form was missed. The bonds that tie the atom to the surface fall from 5 to 4. By a learned potential, the surface with 2 CO on its Zn atom is metastable by about 1.4 eV. In r²SCAN+rVV10 the vacancy can heal by 0.7 eV.", "r²SCAN+rVV10": 3.22, "HSE06-D3(BJ)": 2.78, "rev-vdW-DF2": 2.52, "ωB97M-V": 3.05}, {"member": "NH₃", "note": "[Zn with 2 NH₃] → [vacancy] + ZnF₂(NH₃)₂. By a learned potential, the surface with 2 NH₃ on its Zn atom is metastable by about 1.0 eV. In r²SCAN+rVV10 the vacancy can heal by 0.7 eV.", "r²SCAN+rVV10": 4.12, "HSE06-D3(BJ)": 3.67, "rev-vdW-DF2": 3.41, "RPBE": 1.88, "ωB97M-V": 3.96}, {"member": "NMe₃", "note": "[Zn with 2 NMe₃] → [vacancy] + ZnF₂(NMe₃)₂. With 2 NMe₃, the Zn atom has moved 3.6 Å from its site, and is already partly removed. In r²SCAN+rVV10 the last NMe₃'s uptake costs energy. Only forms that hold it on this Zn atom were counted, so that state may be a forced one, whose energy includes the cost of opening the site, or a lower form was missed. The bonds that tie the atom to the surface fall from 5 to 3. By a learned potential, the surface with 2 NMe₃ on its Zn atom is metastable by about 1.9 eV. In r²SCAN+rVV10 the vacancy can heal by 0.7 eV.", "r²SCAN+rVV10": 3.22, "HSE06-D3(BJ)": 2.84, "rev-vdW-DF2": 2.56, "RPBE": 0.74, "ωB97M-V": 3.15}, {"member": "N₂H₄", "note": "[Zn with 2 N₂H₄] → [vacancy] + ZnF₂(N₂H₄)₂. By a learned potential, the surface with 2 N₂H₄ on its Zn atom is metastable by about 0.9 eV. In r²SCAN+rVV10 the vacancy can heal by 0.7 eV.", "r²SCAN+rVV10": 4.9, "HSE06-D3(BJ)": 4.31, "rev-vdW-DF2": 4.0, "RPBE": 1.95, "ωB97M-V": 4.72}, {"member": "PEt₃", "note": "One of its states wasn't found as a sound minimum, though it may have one."}, {"member": "PMe₃", "note": "[Zn with 2 PMe₃] → [vacancy] + ZnF₂(PMe₃)₂. By a learned potential, the surface with 2 PMe₃ on its Zn atom is metastable by about 1.8 eV. In r²SCAN+rVV10 the vacancy can heal by 0.7 eV.", "r²SCAN+rVV10": 4.02, "HSE06-D3(BJ)": 3.71, "rev-vdW-DF2": 3.34, "ωB97M-V": 4.01}, {"member": "THF", "note": "One of its states wasn't found as a sound minimum, though it may have one."}, {"member": "py", "note": "[Zn with 2 py] → [vacancy] + ZnF₂(py)₂. By a learned potential, the surface with 2 py on its Zn atom is metastable by about 0.8 eV. In r²SCAN+rVV10 the vacancy can heal by 0.7 eV.", "r²SCAN+rVV10": 4.18, "HSE06-D3(BJ)": 3.73, "rev-vdW-DF2": 3.36, "RPBE": 1.08, "ωB97M-V": 4.13}]}, {"quantity": "the energy of the whole removal from this site, in eV", "methods_and_checks": ["A model of a step in thermal atomic layer etching. Materials and reagents are varied systematically, so this pair needn't be a known or workable etch. Each value is the energy of its equation's right side less the left, so a large positive one is a very unfavourable step. What isn't in square brackets is a gas. Each gas is the one written molecule, though some would condense or form dimers, as those of Al and Ga do strongly. Plane-wave PAW DFT, with no zero-point terms. Learned potentials proposed the structures, r²SCAN+rVV10 converged them, and any other method is a single point on those. RPBE has no dispersion term, so can put a state that dispersion binds, as it does a large adsorbed molecule, far too high. This sort of step hasn't been checked against measurements on surfaces. With two or more ligands on the atom, one search alone can miss a far lower form. "], "members": [{"member": "CH₃CN", "note": "[surface] + 2 CH₃CN → [vacancy] + ZnF₂(CH₃CN)₂. In r²SCAN+rVV10 the vacancy can heal by 0.7 eV.", "r²SCAN+rVV10": 2.76, "HSE06-D3(BJ)": 2.51, "rev-vdW-DF2": 2.15, "RPBE": 1.33, "ωB97M-V": 2.74}, {"member": "CO", "note": "[surface] + 2 CO → [vacancy] + ZnF₂(CO)₂. In r²SCAN+rVV10 the vacancy can heal by 0.7 eV.", "r²SCAN+rVV10": 3.44, "HSE06-D3(BJ)": 3.16, "rev-vdW-DF2": 2.71, "RPBE": 1.7, "ωB97M-V": 3.49}, {"member": "NH₃", "note": "[surface] + 2 NH₃ → [vacancy] + ZnF₂(NH₃)₂. In r²SCAN+rVV10 the vacancy can heal by 0.7 eV.", "r²SCAN+rVV10": 2.19, "HSE06-D3(BJ)": 1.86, "rev-vdW-DF2": 1.54, "RPBE": 0.66, "ωB97M-V": 2.11}, {"member": "NMe₃", "note": "[surface] + 2 NMe₃ → [vacancy] + ZnF₂(NMe₃)₂. In r²SCAN+rVV10 the vacancy can heal by 0.7 eV.", "r²SCAN+rVV10": 1.81, "HSE06-D3(BJ)": 1.6, "rev-vdW-DF2": 1.25, "RPBE": 0.78, "ωB97M-V": 1.73}, {"member": "N₂H₄", "note": "[surface] + 2 N₂H₄ → [vacancy] + ZnF₂(N₂H₄)₂. In r²SCAN+rVV10 the vacancy can heal by 0.7 eV.", "r²SCAN+rVV10": 1.78, "HSE06-D3(BJ)": 1.54, "rev-vdW-DF2": 1.18, "RPBE": 0.52, "ωB97M-V": 1.74}, {"member": "PEt₃", "note": "[surface] + 2 PEt₃ → [vacancy] + ZnF₂(PEt₃)₂. In r²SCAN+rVV10 the vacancy can heal by 0.7 eV.", "r²SCAN+rVV10": 1.63, "HSE06-D3(BJ)": 1.32, "rev-vdW-DF2": 1.08, "RPBE": 0.62, "ωB97M-V": 1.7}, {"member": "PMe₃", "note": "[surface] + 2 PMe₃ → [vacancy] + ZnF₂(PMe₃)₂. In r²SCAN+rVV10 the vacancy can heal by 0.7 eV.", "r²SCAN+rVV10": 1.9, "HSE06-D3(BJ)": 1.63, "rev-vdW-DF2": 1.35, "RPBE": 0.63, "ωB97M-V": 2.01}, {"member": "THF", "note": "[surface] + 2 THF → [vacancy] + ZnF₂(THF)₂. In r²SCAN+rVV10 the vacancy can heal by 0.7 eV.", "r²SCAN+rVV10": 2.28, "HSE06-D3(BJ)": 2.08, "rev-vdW-DF2": 1.71, "RPBE": 1.16, "ωB97M-V": 2.19}, {"member": "py", "note": "[surface] + 2 pyridine → [vacancy] + ZnF₂(py)₂. In r²SCAN+rVV10 the vacancy can heal by 0.7 eV.", "r²SCAN+rVV10": 1.84, "HSE06-D3(BJ)": 1.55, "rev-vdW-DF2": 1.22, "RPBE": 0.56, "ωB97M-V": 1.77}], "agreement": {"margin": 0.03, "all methods but RPBE": {"on_each_member's_sign": {"agree": 9, "disagree": 0}, "on_each_pair's_order": {"agree": 31, "disagree": 1, "too_close_to_tell": 4}}, "all methods": {"on_each_member's_sign": {"agree": 9, "disagree": 0}, "on_each_pair's_order": {"agree": 26, "disagree": 5, "too_close_to_tell": 5}}, "HSE06-D3(BJ) against r²SCAN+rVV10": {"on_each_member's_sign": {"agree": 9, "disagree": 0}, "on_each_pair's_order": {"agree": 32, "disagree": 0, "too_close_to_tell": 4}, "mean_difference": -0.264, "mean_absolute_difference_as_percent_of_the_mean_size": 12.1, "mean_absolute_difference_in_changes_between_members_as_percent_of_their_mean_size": 8.3}, "rev-vdW-DF2 against r²SCAN+rVV10": {"on_each_member's_sign": {"agree": 9, "disagree": 0}, "on_each_pair's_order": {"agree": 34, "disagree": 0, "too_close_to_tell": 2}, "mean_difference": -0.604, "mean_absolute_difference_as_percent_of_the_mean_size": 27.7, "mean_absolute_difference_in_changes_between_members_as_percent_of_their_mean_size": 10.3}, "ωB97M-V against r²SCAN+rVV10": {"on_each_member's_sign": {"agree": 9, "disagree": 0}, "on_each_pair's_order": {"agree": 32, "disagree": 0, "too_close_to_tell": 4}, "mean_difference": -0.0167, "mean_absolute_difference_as_percent_of_the_mean_size": 3.1, "mean_absolute_difference_in_changes_between_members_as_percent_of_their_mean_size": 13.6}, "RPBE against r²SCAN+rVV10": {"on_each_member's_sign": {"agree": 9, "disagree": 0}, "on_each_pair's_order": {"agree": 28, "disagree": 4, "too_close_to_tell": 4}, "mean_difference": -1.3, "mean_absolute_difference_as_percent_of_the_mean_size": 59.4, "mean_absolute_difference_in_changes_between_members_as_percent_of_their_mean_size": 44.1}}}, {"quantity": "the energy of the whole removal from the bulk crystal, in eV", "methods_and_checks": ["A model of a step in thermal atomic layer etching. Materials and reagents are varied systematically, so this pair needn't be a known or workable etch. Each value is the energy of its equation's right side less the left, so a large positive one is a very unfavourable step. What isn't in square brackets is a gas. Each gas is the one written molecule, though some would condense or form dimers, as those of Al and Ga do strongly. Plane-wave PAW DFT, with no zero-point terms. Learned potentials proposed the structures, r²SCAN+rVV10 converged them, and any other method is a single point on those. RPBE has no dispersion term, so can put a state that dispersion binds, as it does a large adsorbed molecule, far too high. This sort of step hasn't been checked against measurements on surfaces. With two or more ligands on the atom, one search alone can miss a far lower form. "], "members": [{"member": "CH₃CN", "note": "[Zn's share of the crystal] + 2 CH₃CN → ZnF₂(CH₃CN)₂.", "r²SCAN+rVV10": 1.58, "HSE06-D3(BJ)": 1.5, "rev-vdW-DF2": 1.22, "RPBE": 0.78, "ωB97M-V": 1.61}, {"member": "CO", "note": "[Zn's share of the crystal] + 2 CO → ZnF₂(CO)₂.", "r²SCAN+rVV10": 2.27, "HSE06-D3(BJ)": 2.15, "rev-vdW-DF2": 1.79, "RPBE": 1.15, "ωB97M-V": 2.37}, {"member": "NH₃", "note": "[Zn's share of the crystal] + 2 NH₃ → ZnF₂(NH₃)₂.", "r²SCAN+rVV10": 1.01, "HSE06-D3(BJ)": 0.85, "rev-vdW-DF2": 0.62, "RPBE": 0.1, "ωB97M-V": 0.99}, {"member": "NMe₃", "note": "[Zn's share of the crystal] + 2 NMe₃ → ZnF₂(NMe₃)₂.", "r²SCAN+rVV10": 0.63, "HSE06-D3(BJ)": 0.59, "rev-vdW-DF2": 0.32, "RPBE": 0.23, "ωB97M-V": 0.6}, {"member": "N₂H₄", "note": "[Zn's share of the crystal] + 2 N₂H₄ → ZnF₂(N₂H₄)₂.", "r²SCAN+rVV10": 0.6, "HSE06-D3(BJ)": 0.53, "rev-vdW-DF2": 0.26, "RPBE": -0.03, "ωB97M-V": 0.62}, {"member": "PEt₃", "note": "[Zn's share of the crystal] + 2 PEt₃ → ZnF₂(PEt₃)₂.", "r²SCAN+rVV10": 0.45, "HSE06-D3(BJ)": 0.31, "rev-vdW-DF2": 0.15, "RPBE": 0.07, "ωB97M-V": 0.57}, {"member": "PMe₃", "note": "[Zn's share of the crystal] + 2 PMe₃ → ZnF₂(PMe₃)₂.", "r²SCAN+rVV10": 0.73, "HSE06-D3(BJ)": 0.62, "rev-vdW-DF2": 0.42, "RPBE": 0.07, "ωB97M-V": 0.89}, {"member": "THF", "note": "[Zn's share of the crystal] + 2 THF → ZnF₂(THF)₂.", "r²SCAN+rVV10": 1.1, "HSE06-D3(BJ)": 1.07, "rev-vdW-DF2": 0.78, "RPBE": 0.61, "ωB97M-V": 1.06}, {"member": "py", "note": "[Zn's share of the crystal] + 2 pyridine → ZnF₂(py)₂.", "r²SCAN+rVV10": 0.66, "HSE06-D3(BJ)": 0.54, "rev-vdW-DF2": 0.3, "RPBE": 0.01, "ωB97M-V": 0.64}], "agreement": {"margin": 0.03, "all methods but RPBE": {"on_each_member's_sign": {"agree": 9, "disagree": 0}, "on_each_pair's_order": {"agree": 31, "disagree": 1, "too_close_to_tell": 4}}, "all methods": {"on_each_member's_sign": {"agree": 7, "disagree": 0, "too_close_to_tell": 2}, "on_each_pair's_order": {"agree": 25, "disagree": 5, "too_close_to_tell": 6}}, "HSE06-D3(BJ) against r²SCAN+rVV10": {"on_each_member's_sign": {"agree": 9, "disagree": 0}, "on_each_pair's_order": {"agree": 32, "disagree": 0, "too_close_to_tell": 4}, "mean_difference": -0.0967, "mean_absolute_difference_as_percent_of_the_mean_size": 9.6, "mean_absolute_difference_in_changes_between_members_as_percent_of_their_mean_size": 8.3}, "rev-vdW-DF2 against r²SCAN+rVV10": {"on_each_member's_sign": {"agree": 9, "disagree": 0}, "on_each_pair's_order": {"agree": 34, "disagree": 0, "too_close_to_tell": 2}, "mean_difference": -0.352, "mean_absolute_difference_as_percent_of_the_mean_size": 35.1, "mean_absolute_difference_in_changes_between_members_as_percent_of_their_mean_size": 9.6}, "ωB97M-V against r²SCAN+rVV10": {"on_each_member's_sign": {"agree": 9, "disagree": 0}, "on_each_pair's_order": {"agree": 32, "disagree": 0, "too_close_to_tell": 4}, "mean_difference": 0.0356, "mean_absolute_difference_as_percent_of_the_mean_size": 6.0, "mean_absolute_difference_in_changes_between_members_as_percent_of_their_mean_size": 13.4}, "RPBE against r²SCAN+rVV10": {"on_each_member's_sign": {"agree": 7, "disagree": 0, "too_close_to_tell": 2}, "on_each_pair's_order": {"agree": 27, "disagree": 4, "too_close_to_tell": 5}, "mean_difference": -0.671, "mean_absolute_difference_as_percent_of_the_mean_size": 66.9, "mean_absolute_difference_in_changes_between_members_as_percent_of_their_mean_size": 44.7}}}]}